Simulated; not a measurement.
{"series": "Wet etching by F⁻, with 3 further water molecules: M(OH)₃–OM(OH)₃", "what_changes": "the element M", "about": "These values are gathered from the members' own records, and the series may have further members that aren't given here. A pair of members is compared in the methods that have both. The methods disagree on it if two put it in opposite orders, each by more than any stated margin, and it's otherwise too close to tell if one is within that margin. Signs are counted likewise. A percentage is null where the mean size is within the margin. Agreement between methods doesn't show that they're right.", "quantities": [{"quantity": "the free-energy barrier at 25 °C, in kJ/mol, as the largest rise from the separate reactants, their complex or an intermediate", "methods_and_checks": ["Each cluster is a free molecule, whose name gives the bond that breaks after a dash, or as atoms 1 and 2 of its SMILES, and one step's rate isn't a film's etch rate. The functionals' values are def2-TZVPD single points by PySCF 2.15.1, in SMD water unless another continuum is named, on B3LYP-D4's structures, which a learned potential proposed, and with B3LYP-D4's vibrations. Any CCSD(T) is Psi4 1.11's DLPNO, with MP2's correction to the basis limit and ωB97M-V's solvation. The separate reactants are the cluster alone, and the etchant with its waters, each at 1 mol/L but for water, which is pure. Every method's barrier is along the path whose top is the lowest found by ωB97M-V, though it may start from a minimum beside that path, and every method's highest free energy is on that same path, which needn't be the lowest by the other methods. These calculations missed their check against measurements. ωB97M-V's barriers are 13 kJ/mol (17%) off on average for molecules in water, and order 49 of 53 clearly different pairs rightly, but its differences are about as far off as the measured ones are large. Against films' etch rates it's 27 kJ/mol (30%) off for Si, Ge and their compounds, and 44 (54%) too low for metals' oxides. It orders only 24 of 35 clear pairs of films rightly, and wrongly makes nitride faster than silica in dilute HF, and Ge slower than Si in H₂O₂.", {"for": ["Sn(OH)₃–OSn(OH)₃", "Ti(OH)₃–OTi(OH)₃", "Zr(OH)₃–OZr(OH)₃", "Hf(OH)₃–OHf(OH)₃"], "about": "A metal starts with at most four neighbours here, fewer than it has in many solids, and so may react far more easily than its film. Its levels include its uptake of water, which is taken to be fast, so they aren't like for like with a nonmetal's. It can take up only the case's own few waters, which it shares with any second metal, so it may still have too few."}], "members": [{"member": "Si(OH)₃–OSi(OH)₃", "note": "Associative.", "ωB97M-V": 54.3, "PBE0-D3(BJ)": 62.9, "r²SCAN-D4": 57.6, "LC-ωPBE-D3(BJ)": 63.0, "CCSD(T)": 52.8, "ωB97M-V in C-PCM": 54.6}, {"member": "Ge(OH)₃–OGe(OH)₃", "note": "Associative.", "ωB97M-V": 59.9, "PBE0-D3(BJ)": 53.5, "r²SCAN-D4": 53.1, "LC-ωPBE-D3(BJ)": 62.1, "ωB97M-V in C-PCM": 62.3}, {"member": "Sn(OH)₃–OSn(OH)₃", "note": "Binding first.", "ωB97M-V": 47.9, "PBE0-D3(BJ)": 43.1, "r²SCAN-D4": 48.7, "LC-ωPBE-D3(BJ)": 47.4, "ωB97M-V in C-PCM": 47.4}, {"member": "Ti(OH)₃–OTi(OH)₃", "note": "Binding first.", "ωB97M-V": 39.9, "PBE0-D3(BJ)": 61.3, "r²SCAN-D4": 49.0, "LC-ωPBE-D3(BJ)": 42.0, "ωB97M-V in C-PCM": 50.8}, {"member": "Zr(OH)₃–OZr(OH)₃", "note": "Binding first.", "ωB97M-V": 53.6, "PBE0-D3(BJ)": 45.1, "r²SCAN-D4": 46.4, "LC-ωPBE-D3(BJ)": 53.2, "ωB97M-V in C-PCM": 63.1}, {"member": "Hf(OH)₃–OHf(OH)₃", "note": "Binding first.", "ωB97M-V": 58.9, "PBE0-D3(BJ)": 52.9, "r²SCAN-D4": 53.7, "LC-ωPBE-D3(BJ)": 59.5, "ωB97M-V in C-PCM": 65.1}], "agreement": {"margin": 4.0, "all methods": {"on_each_member's_sign": {"agree": 6, "disagree": 0}, "on_each_pair's_order": {"agree": 3, "disagree": 7, "too_close_to_tell": 5}}, "PBE0-D3(BJ) against ωB97M-V": {"on_each_member's_sign": {"agree": 6, "disagree": 0}, "on_each_pair's_order": {"agree": 5, "disagree": 6, "too_close_to_tell": 4}, "mean_difference": 0.717, "mean_absolute_difference_as_percent_of_the_mean_size": 17.7, "mean_absolute_difference_in_changes_between_members_as_percent_of_their_mean_size": 146.4}, "r²SCAN-D4 against ωB97M-V": {"on_each_member's_sign": {"agree": 6, "disagree": 0}, "on_each_pair's_order": {"agree": 8, "disagree": 1, "too_close_to_tell": 6}, "mean_difference": -1.0, "mean_absolute_difference_as_percent_of_the_mean_size": 10.3, "mean_absolute_difference_in_changes_between_members_as_percent_of_their_mean_size": 88.1}, "LC-ωPBE-D3(BJ) against ωB97M-V": {"on_each_member's_sign": {"agree": 6, "disagree": 0}, "on_each_pair's_order": {"agree": 11, "disagree": 0, "too_close_to_tell": 4}, "mean_difference": 2.12, "mean_absolute_difference_as_percent_of_the_mean_size": 4.6, "mean_absolute_difference_in_changes_between_members_as_percent_of_their_mean_size": 41.4}, "ωB97M-V in C-PCM against ωB97M-V": {"on_each_member's_sign": {"agree": 6, "disagree": 0}, "on_each_pair's_order": {"agree": 9, "disagree": 0, "too_close_to_tell": 6}, "mean_difference": 4.8, "mean_absolute_difference_as_percent_of_the_mean_size": 9.5, "mean_absolute_difference_in_changes_between_members_as_percent_of_their_mean_size": 66.1}}}, {"quantity": "the path's highest free energy above the separate reactants at 25 °C, in kJ/mol", "methods_and_checks": ["Each cluster is a free molecule, whose name gives the bond that breaks after a dash, or as atoms 1 and 2 of its SMILES, and one step's rate isn't a film's etch rate. The functionals' values are def2-TZVPD single points by PySCF 2.15.1, in SMD water unless another continuum is named, on B3LYP-D4's structures, which a learned potential proposed, and with B3LYP-D4's vibrations. Any CCSD(T) is Psi4 1.11's DLPNO, with MP2's correction to the basis limit and ωB97M-V's solvation. The separate reactants are the cluster alone, and the etchant with its waters, each at 1 mol/L but for water, which is pure. Every method's barrier is along the path whose top is the lowest found by ωB97M-V, though it may start from a minimum beside that path, and every method's highest free energy is on that same path, which needn't be the lowest by the other methods. These calculations missed their check against measurements. ωB97M-V's barriers are 13 kJ/mol (17%) off on average for molecules in water, and order 49 of 53 clearly different pairs rightly, but its differences are about as far off as the measured ones are large. Against films' etch rates it's 27 kJ/mol (30%) off for Si, Ge and their compounds, and 44 (54%) too low for metals' oxides. It orders only 24 of 35 clear pairs of films rightly, and wrongly makes nitride faster than silica in dilute HF, and Ge slower than Si in H₂O₂.", {"for": ["Sn(OH)₃–OSn(OH)₃", "Ti(OH)₃–OTi(OH)₃", "Zr(OH)₃–OZr(OH)₃", "Hf(OH)₃–OHf(OH)₃"], "about": "A metal starts with at most four neighbours here, fewer than it has in many solids, and so may react far more easily than its film. Its levels include its uptake of water, which is taken to be fast, so they aren't like for like with a nonmetal's. It can take up only the case's own few waters, which it shares with any second metal, so it may still have too few."}], "members": [{"member": "Si(OH)₃–OSi(OH)₃", "ωB97M-V": 49.9, "PBE0-D3(BJ)": 49.4, "r²SCAN-D4": 39.9, "LC-ωPBE-D3(BJ)": 61.9, "CCSD(T)": 52.6, "ωB97M-V in C-PCM": 40.8}, {"member": "Ge(OH)₃–OGe(OH)₃", "ωB97M-V": 50.2, "PBE0-D3(BJ)": 47.2, "r²SCAN-D4": 34.4, "LC-ωPBE-D3(BJ)": 62.1, "ωB97M-V in C-PCM": 33.3}, {"member": "Sn(OH)₃–OSn(OH)₃", "ωB97M-V": -65.2, "PBE0-D3(BJ)": -46.6, "r²SCAN-D4": -75.9, "LC-ωPBE-D3(BJ)": -56.7, "ωB97M-V in C-PCM": -82.7}, {"member": "Ti(OH)₃–OTi(OH)₃", "ωB97M-V": 26.0, "PBE0-D3(BJ)": 49.2, "r²SCAN-D4": 26.7, "LC-ωPBE-D3(BJ)": 34.1, "ωB97M-V in C-PCM": 20.8}, {"member": "Zr(OH)₃–OZr(OH)₃", "ωB97M-V": -28.3, "PBE0-D3(BJ)": -1.4, "r²SCAN-D4": -27.2, "LC-ωPBE-D3(BJ)": -17.7, "ωB97M-V in C-PCM": -74.5}, {"member": "Hf(OH)₃–OHf(OH)₃", "ωB97M-V": -59.9, "PBE0-D3(BJ)": -35.4, "r²SCAN-D4": -56.5, "LC-ωPBE-D3(BJ)": -55.0, "ωB97M-V in C-PCM": -110.7}], "agreement": {"margin": 4.0, "all methods": {"on_each_member's_sign": {"agree": 5, "disagree": 0, "too_close_to_tell": 1}, "on_each_pair's_order": {"agree": 11, "disagree": 1, "too_close_to_tell": 3}}, "PBE0-D3(BJ) against ωB97M-V": {"on_each_member's_sign": {"agree": 5, "disagree": 0, "too_close_to_tell": 1}, "on_each_pair's_order": {"agree": 12, "disagree": 0, "too_close_to_tell": 3}, "mean_difference": 15.0, "mean_absolute_difference_as_percent_of_the_mean_size": 34.6, "mean_absolute_difference_in_changes_between_members_as_percent_of_their_mean_size": 23.8}, "r²SCAN-D4 against ωB97M-V": {"on_each_member's_sign": {"agree": 6, "disagree": 0}, "on_each_pair's_order": {"agree": 14, "disagree": 0, "too_close_to_tell": 1}, "mean_difference": -5.22, "mean_absolute_difference_as_percent_of_the_mean_size": 14.9, "mean_absolute_difference_in_changes_between_members_as_percent_of_their_mean_size": 14.8}, "LC-ωPBE-D3(BJ) against ωB97M-V": {"on_each_member's_sign": {"agree": 6, "disagree": 0}, "on_each_pair's_order": {"agree": 13, "disagree": 0, "too_close_to_tell": 2}, "mean_difference": 9.33, "mean_absolute_difference_as_percent_of_the_mean_size": 20.0, "mean_absolute_difference_in_changes_between_members_as_percent_of_their_mean_size": 5.1}, "ωB97M-V in C-PCM against ωB97M-V": {"on_each_member's_sign": {"agree": 6, "disagree": 0}, "on_each_pair's_order": {"agree": 13, "disagree": 1, "too_close_to_tell": 1}, "mean_difference": -24.3, "mean_absolute_difference_as_percent_of_the_mean_size": 52.1, "mean_absolute_difference_in_changes_between_members_as_percent_of_their_mean_size": 35.4}}}]}